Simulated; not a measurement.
{"formula": "In2S5", "space_group": "Cc", "property": "Raman spectrum", "method": {"name": "harmonic modes at Γ, from force constants by displacements in r²SCAN+rVV10, and Born charges and Raman tensors by perturbation theory in r²SCAN, with Placzek's formula for a powder's areas at 532 nm and 300 K, off resonance", "program": "The DFT code, with our own scripts for the modes, their symmetries and their areas", "known_error": "In our tests on 40 insulators, half of 110 measured Raman lines were met within 1.4%, and nine in ten within 7%; the line of largest area was the one that is measured strongest in 8 of 10 crystals (whose spectra we took from memory), and no efficiency was set against a measured one."}, "notes": ["Strongest means of largest area. Widths aren't calculated, and a narrow line may stand taller.", "Only a few kinds of bond are examined in naming a mode's motion, so it may also stretch others.", "Polar modes are given at their transverse frequencies, with only the Raman area that is scattered within about 15 cm⁻¹ of those. Their longitudinal and oblique waves scatter at other frequencies, and are left out of the lines, the total and the shares.", "Stability away from Γ wasn't calculated.", "The remaining notes are on the crystal's structure and ground state.", "The gap in r²SCAN+rVV10 is typically 20 to 30% too narrow, by our tests."], "caution": "Some of these results are doubtful; see the notes after them.", "values": {"lines_allowed_by_symmetry": 39, "strongest_line_cm-1": 236, "strongest_line_percent_of_area": 11, "strongest_line_efficiency_1e-9_per_cm_per_sr": 1000, "total_efficiency_1e-9_per_cm_per_sr": 9800, "lines": [{"frequency_cm-1": 34, "symmetry": "A′", "area_percent_of_strongest": null, "kinetic_energy_and_motion": "In 84%, S 16%"}, {"frequency_cm-1": 48, "symmetry": "A″", "area_percent_of_strongest": null, "kinetic_energy_and_motion": "In 84%, S 16%"}, {"frequency_cm-1": 53, "symmetry": "A′", "area_percent_of_strongest": 20, "kinetic_energy_and_motion": "In 59%, S 41%"}, {"frequency_cm-1": 60, "symmetry": "A′", "area_percent_of_strongest": 23, "kinetic_energy_and_motion": "In 50%, S 50%"}, {"frequency_cm-1": 63, "symmetry": "A″", "area_percent_of_strongest": 16, "kinetic_energy_and_motion": "S 58%, In 42%"}, {"frequency_cm-1": 67, "symmetry": "A″", "area_percent_of_strongest": 24, "kinetic_energy_and_motion": "In 82%, S 18%"}, {"frequency_cm-1": 69, "symmetry": "A′", "area_percent_of_strongest": 38, "kinetic_energy_and_motion": "S 74%, In 26%; shifts S₃ groups"}, {"frequency_cm-1": 70, "symmetry": "A″", "area_percent_of_strongest": 13, "kinetic_energy_and_motion": "In 78%, S 22%"}, {"frequency_cm-1": 75, "symmetry": "A′", "area_percent_of_strongest": 8, "kinetic_energy_and_motion": "In 79%, S 21%"}, {"frequency_cm-1": 83, "symmetry": "A″", "area_percent_of_strongest": 30, "kinetic_energy_and_motion": "S 52%, In 48%"}, {"frequency_cm-1": 88, "symmetry": "A′", "area_percent_of_strongest": 34, "kinetic_energy_and_motion": "In 52%, S 48%"}, {"frequency_cm-1": 91, "symmetry": "A″", "area_percent_of_strongest": 4, "kinetic_energy_and_motion": "S 85%; shifts S₃ groups"}, {"frequency_cm-1": 110, "symmetry": "A″", "area_percent_of_strongest": 2, "kinetic_energy_and_motion": "In 60%, S 40%"}, {"frequency_cm-1": 137, "symmetry": "A′", "area_percent_of_strongest": 6, "kinetic_energy_and_motion": "S 90%; turns S₃ groups"}, {"frequency_cm-1": 146, "symmetry": "A″", "area_percent_of_strongest": 2, "kinetic_energy_and_motion": "S 93%; turns S₃ groups"}, {"frequency_cm-1": 165, "symmetry": "A′", "area_percent_of_strongest": 6, "kinetic_energy_and_motion": "S 95%; turns S₃ groups"}, {"frequency_cm-1": 168, "symmetry": "A″", "area_percent_of_strongest": 5, "kinetic_energy_and_motion": "S 88%"}, {"frequency_cm-1": 197, "symmetry": "A′", "area_percent_of_strongest": 18, "kinetic_energy_and_motion": "S 87%; stretches In–S"}, {"frequency_cm-1": 225, "symmetry": "A″", "area_percent_of_strongest": 6, "kinetic_energy_and_motion": "S 91%; stretches In–S"}, {"frequency_cm-1": 236, "symmetry": "A′", "area_percent_of_strongest": 100, "kinetic_energy_and_motion": "S 91%; stretches In–S"}, {"frequency_cm-1": 242, "symmetry": "A″", "area_percent_of_strongest": 1, "kinetic_energy_and_motion": "S 97%; bends S₃ groups"}, {"frequency_cm-1": 253, "symmetry": "A′", "area_percent_of_strongest": 94, "kinetic_energy_and_motion": "S 91%; stretches In–S"}, {"frequency_cm-1": 259, "symmetry": "A′", "area_percent_of_strongest": 77, "kinetic_energy_and_motion": "S 92%; stretches In–S"}, {"frequency_cm-1": 261, "symmetry": "A″", "area_percent_of_strongest": 21, "kinetic_energy_and_motion": "S 89%; stretches In–S"}, {"frequency_cm-1": 264, "symmetry": "A″", "area_percent_of_strongest": 20, "kinetic_energy_and_motion": "S 92%; stretches In–S"}, {"frequency_cm-1": 267, "symmetry": "A″", "area_percent_of_strongest": 19, "kinetic_energy_and_motion": "S 93%; stretches In–S"}, {"frequency_cm-1": 272, "symmetry": "A′", "area_percent_of_strongest": 50, "kinetic_energy_and_motion": "S 90%; stretches In–S"}, {"frequency_cm-1": 274, "symmetry": "A″", "area_percent_of_strongest": 12, "kinetic_energy_and_motion": "S 85%; stretches In–S"}, {"frequency_cm-1": 282, "symmetry": "A′", "area_percent_of_strongest": 34, "kinetic_energy_and_motion": "S 94%; stretches In–S"}, {"frequency_cm-1": 292, "symmetry": "A′", "area_percent_of_strongest": 13, "kinetic_energy_and_motion": "S 86%; stretches In–S"}, {"frequency_cm-1": 294, "symmetry": "A″", "area_percent_of_strongest": 11, "kinetic_energy_and_motion": "S 86%; stretches In–S"}, {"frequency_cm-1": 321, "symmetry": "A″", "area_percent_of_strongest": 9, "kinetic_energy_and_motion": "S 74%, In 26%; stretches In–S"}, {"frequency_cm-1": 322, "symmetry": "A′", "area_percent_of_strongest": 21, "kinetic_energy_and_motion": "S 75%, In 25%; stretches In–S"}, {"frequency_cm-1": 331, "symmetry": "A″", "area_percent_of_strongest": 17, "kinetic_energy_and_motion": "S 79%, In 21%; stretches In–S"}, {"frequency_cm-1": 332, "symmetry": "A′", "area_percent_of_strongest": 67, "kinetic_energy_and_motion": "S 79%, In 21%; turns S₃ groups"}, {"frequency_cm-1": 426, "symmetry": "A′", "area_percent_of_strongest": 54, "kinetic_energy_and_motion": "S 100%; stretches S–S"}, {"frequency_cm-1": 430, "symmetry": "A″", "area_percent_of_strongest": 4, "kinetic_energy_and_motion": "S 99%; stretches S–S"}, {"frequency_cm-1": 466, "symmetry": "A′", "area_percent_of_strongest": 60, "kinetic_energy_and_motion": "S 100%; stretches S–S"}, {"frequency_cm-1": 468, "symmetry": "A″", "area_percent_of_strongest": 9, "kinetic_energy_and_motion": "S 100%; stretches S–S"}], "optical_modes_by_where_symmetry_allows_them": {"Raman and infrared": "19A′ + 20A″"}, "mean_electronic_permittivity": 6.56}, "structure": {"cell": {"a": 3.98, "b": 14.93, "c": 11.157, "beta": 94.26}, "sites": [["In", "4a", 0, 0.0127, 0], ["In", "4a", 0.0507, 0.3765, 0.7427], ["S", "4a", 0.0512, 0.0199, 0.2612], ["S", "4a", 0.1035, 0.3167, 0.1374], ["S", "4a", 0.3729, 0.3509, 0.9906], ["S", "4a", 0.4358, 0.2819, 0.2788], ["S", "4a", 0.4979, 0.1122, 1.0104]], "relaxed_in": "r²SCAN+rVV10", "starting_structure": "a guess, made by putting other elements into another crystal's structure, and relaxing or resizing it with learned potentials"}, "ground_state": {"method": "r²SCAN+rVV10", "program": "dft", "energy_above_hull_meV_per_atom": 73, "magnetic_order": "none"}, "notes_on_the_results": {"notes": ["Its lines under 50 cm⁻¹ aren't counted among the strongest, in the shares or in the efficiencies. They lie close to the laser's own line, and their areas go nearly as the inverse square of an unsure frequency. As calculated, and in percent of the strongest line above 50 cm⁻¹, those areas are 96 at 34 and 12 at 48 cm⁻¹.", "The line at 253 cm⁻¹ is 94% as strong as the strongest, so a small error could make them change places.", "In the vibration at 236 cm⁻¹, with the largest move of an atom taken as 0.1 Å, the first-order changes of length include −0.07 to +0.10 Å for In–S (2.45 to 2.91 Å long, and changing most at 2.59).", "For the three strongest lines above 50 cm⁻¹, the sites with at least 15% of the kinetic energy are: S1 (32%) and S5 (28%) in the A′ line at 236 cm⁻¹; S1 (50%) and S3 (16%) in the A′ line at 253 cm⁻¹; S1 (41%), S5 (18%) and S3 (16%) in the A′ line at 259 cm⁻¹. An element's sites are numbered in the structure's order.", "With a least direct gap of only 1.42 eV in r²SCAN+rVV10, the Raman strengths are rough, and in our test a gap of 1.2 eV gave ZnO the wrong strongest line. They grow fast as a gap narrows, so any error in the gap shows in them, and a laser of 2.33 eV that is near the real gap, or above it, gives other strengths, by resonance.", "The remaining notes are on the crystal's structure and ground state.", "The crystal's strongest bonds, judged by their lengths, formed layers before its relaxation, and now form a three-dimensional network.", "An estimate puts this formula's other structure higher. It rests on a stored DFT result in the DFT code's r²SCAN, shifted by a fit to the scale of the DFT code's r²SCAN+rVV10. Only the shift depends on a structure that a learned potential relaxed."]}, "run_times": {"this_property": ["r²SCAN+rVV10 finite-difference Γ-point phonons with their ground state, 2 runs (14 atoms): 3.9 min (96 k-points) and 11 min (320 k-points) on 16 vCPUs (AMD EPYC).", "r²SCAN DFPT permittivity and Born charges with their ground state (14 atoms, 96 k-points, further k-points of its own for the field's response): 47 s on 16 vCPUs (AMD EPYC).", "r²SCAN DFPT Raman tensors and χ⁽²⁾ with their ground state (14 atoms, 72 k-points, 484-point k-mesh for the density and further k-points of its own for the field's response): 6.3 min on 16 vCPUs (AMD EPYC).", "Together these used 5.7 vCPU-hours."]}}